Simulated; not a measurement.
{"material": "Pm-3m SrZrO₃(110) on Pnma SnSe(100)", "family": "junctions of semiconductors and insulators", "design": {"substrate": "SnSe", "film": "SrZrO3 Pm-3m", "fit": 1}, "method": "One abrupt interface between two stoichiometric slabs in vacuum, at 0 K, with the film strained to the substrate. Indices are on the axes of each space group's standard setting. Each crystal was relaxed beforehand in r²SCAN+rVV10 in VASP. The learned potential PET-MAD ranked its faces and endings, and with D3 chose the arrangement, and but for magnetic metals and some other magnets set the film's thinning and inner displacements and each slab's far face, which DFT holds as they are. r²SCAN+rVV10 in our DFT code (PAW, 480 eV, dipole correction) relaxed up to 6 Å on each side of the interface, and the same atoms of each slab alone, for up to three pairs of endings. The values are those of the pair with the highest work of separation less the cost of its two cuts, which is the potential's less what the bare slabs gain in DFT. Band edges are those of the unstrained bulk crystals in HSE06, plus any spin–orbit shift from r²SCAN in VASP, lined up by the atoms' potentials in each slab's middle, and followed to the interface along any field there.", "check_against_measurements": {"summary": "The valence offsets were compared with published measurements on 103 pairs, whatever face was measured, and the conduction offsets on 40, many of them derived from measured gaps. They were 0.91 and 0.93 eV off (root mean square). Half of the valence offsets were within 0.38 eV, but 19 missed by over 1 eV, and the worst by 3.9 eV. Sorted afterwards, those with a face that is said to be made neutral by a partly filled plane, or with a warning of a field, did no better than predicting no change, and those with a gap of over 6 eV were about 1.2 eV off. The work and the dipole are unchecked. About a fifth of the library was added after this comparison: most of its magnets, ordered alloys and semimetals, every crystal of over 24 atoms, and those with Pr, Nd or a noble gas.", "properties": {"valence offset": {"bar": "missed, with a mean error in a change of 0.92 eV, against a bar of 0.35 and 1.76 for predicting no change", "least_change_taken_as_resolved": "0.95 eV"}, "conduction offset": {"bar": "missed, with a mean error in a change of 0.70 eV, against a bar of 0.35 and 1.42 for predicting no change", "least_change_taken_as_resolved": "0.95 eV"}}}, "warnings": ["Nothing tests how far the two crystals would react in time, or whether this interface could be grown. Other faces, endings or oxygen contents can give very different values."], "caution": "Some of these results are doubtful; see the notes after them.", "substrate": {"formula": "SnSe", "space_group": "Pnma", "lattice_lengths_A": [11.486, 4.112, 4.608], "face": "(100)", "cells_in_the_ending": 1, "outer_planes_before_relaxing": "Sn, Se at 0.3 Å, Se at 2.7 Å", "on_the_relaxed_bare_face": "each element's outermost atom lies at a depth of 0.0 Å for Sn and 0.3 Å for Se", "hse06_gap_eV": 0.98, "r2scan_rvv10_gap_without_spin_orbit_coupling_eV": 0.84, "spin_orbit_coupling_included": true, "bare_ionisation_energy_eV": 4.73, "bare_electron_affinity_eV": 3.74}, "film": {"formula": "SrZrO3", "space_group": "Pm-3m", "lattice_lengths_A": [4.14, 4.14, 4.14], "face": "(110)", "cells_in_the_ending": 1, "outer_planes_before_relaxing": "O, SrZrO at 1.5 Å, O₂ at 2.9 Å (the cut goes through a plane of O₂, and leaves it partly filled, with O)", "on_the_relaxed_bare_face": "each element's outermost atom lies at a depth of 0.0 Å for O, 0.8 Å for Sr and 0.9 Å for Zr", "note": "The lattice lengths are the unstrained crystal's, and the bare levels the strained film's.", "hse06_gap_eV": 4.85, "r2scan_rvv10_gap_without_spin_orbit_coupling_eV": 3.9, "spin_orbit_coupling_included": true, "bare_ionisation_energy_eV": 6.9, "bare_electron_affinity_eV": 2.06}, "fit": "3 cells of SrZrO₃(110) on 4 of SnSe(100), with [001] along [010], in 75.8 Å² and 169 atoms; the film is strained by +4.9% and −0.7% in the plane and −1.8% along its normal", "values": {"valence_offset_eV": -2.76, "conduction_offset_eV": 1.11, "work_of_separation_J_per_m2": 0.62, "shortest_distance_across_A": 2.14, "interface_dipole_eV": -0.58, "alignment": "straddling (type I), with the lower conduction edge in SnSe and the higher valence edge in SnSe"}, "standard_errors": {}, "definitions": {"valence_offset_eV": "The film's valence edge less the substrate's.", "conduction_offset_eV": "The film's conduction edge less the substrate's.", "work_of_separation_J_per_m2": "The energy to part the interface into two relaxed slabs, with the film still strained.", "shortest_distance_across_A": "The shortest distance between an atom of the substrate and one of the film.", "interface_dipole_eV": "How far joining raises the film's levels against the substrate's, from where a common vacuum level puts them."}, "search": ["the learned potential PET-MAD, with D3's dispersion, relaxed 32 placings, and has a work of separation of 0.62 J/m² for this one", "SnSe ends, before relaxing and in one cell of its face, in Sn, Se at 0.3 Å, Se at 2.7 Å", "SrZrO₃ ends, before relaxing and in one cell of its face, in O, SrZrO at 1.5 Å, O₂ at 2.9 Å (the cut goes through a plane of O₂, and leaves it partly filled, with O)"], "other_endings": [], "bonding": "shortest distance across 2.14 Å (O–Sn, the film's atom first); contacts within 1.17 times their covalent radii and 0.7 Å of both atoms' shortest: O–Sn 2.6 per nm² at 2.14–2.22 Å, Sr–Se 4.0 per nm² at 3.03–3.40 Å, Zr–Sn 2.6 per nm² at 3.20–3.66 Å", "structure": {"cell_A": [[4.112, 0.0, 0.0], [0.0, 18.432, 0.0], [0.0, 0.0, 56.0]], "symbols": "Sn Se Se Sn Sn Se Se Sn Sn Se Se Sn Sn Se Se Sn Sn Se Se Sn Sn Se Se Sn Sn Se Se Sn Sn Se Se Sn Sn Se Se Sn Sn Se Se Sn Sn Se Se Sn Sn Se Se Sn Sn Se Se Sn Sn Se Se Sn Sn Se Se Sn Sn Se Se Sn O Sr Zr O O O Sr Zr O O O Sr Zr O O O Sr Zr O O O Sr Zr O O O Sr Zr O O O Sr Zr O O O Sr Zr O O O Sr Zr O O O Sr Zr O O O Sr Zr O O O Sr Zr O O O Sr Zr O O O Sr Zr O O O Sr Zr O O O Sr Zr O O O Sr Zr O O O Sr Zr O O O Sr Zr O O O Sr Zr O O O Sr Zr O O", "substrate_atoms": 64, "positions_from_the_learned_potential_A": [[3.07, 4.13, 7.08], [1.01, 2.27, 7.39], [3.07, 4.58, 9.79], [1.01, 1.81, 10.09], [3.08, 2.87, 12.85], [1.03, 0.09, 13.18], [3.08, 2.39, 15.57], [1.03, 0.56, 15.91], [3.08, 4.04, 18.59], [1.03, 2.22, 18.93], [3.08, 4.52, 21.32], [1.03, 1.74, 21.65], [3.1, 2.91, 24.8], [1.04, 0.22, 24.5], [3.1, 2.34, 27.52], [1.04, 0.38, 27.67], [3.07, 8.73, 7.08], [1.01, 6.88, 7.39], [3.07, 9.18, 9.79], [1.01, 6.42, 10.09], [3.08, 7.48, 12.85], [1.03, 4.7, 13.18], [3.08, 7.0, 15.57], [1.03, 5.17, 15.91], [3.08, 8.65, 18.59], [1.03, 6.82, 18.93], [3.08, 9.13, 21.32], [1.03, 6.35, 21.65], [3.1, 7.47, 24.5], [1.04, 4.79, 25.0], [3.1, 7.18, 27.26], [1.04, 5.44, 27.7], [3.07, 13.34, 7.08], [1.01, 11.49, 7.39], [3.07, 13.79, 9.79], [1.01, 11.03, 10.09], [3.08, 12.08, 12.85], [1.03, 9.3, 13.18], [3.08, 11.61, 15.57], [1.03, 9.78, 15.91], [3.08, 13.26, 18.59], [1.03, 11.43, 18.93], [3.08, 13.74, 21.32], [1.03, 10.96, 21.65], [3.1, 12.39, 24.23], [1.04, 9.32, 24.83], [3.1, 11.75, 27.04], [1.04, 10.01, 27.41], [3.07, 17.95, 7.08], [1.01, 16.09, 7.39], [3.07, 18.4, 9.79], [1.01, 15.63, 10.09], [3.08, 16.69, 12.85], [1.03, 13.91, 13.18], [3.08, 16.22, 15.57], [1.03, 14.39, 15.91], [3.08, 17.87, 18.59], [1.03, 16.04, 18.93], [3.08, 18.34, 21.32], [1.03, 15.56, 21.65], [3.1, 16.98, 23.92], [1.04, 14.14, 24.56], [3.09, 16.0, 28.32], [1.04, 14.1, 27.78], [1.05, 7.13, 48.92], [3.1, 2.29, 48.06], [1.05, 5.43, 48.04], [3.1, 4.88, 48.22], [1.04, 3.28, 46.84], [1.05, 6.29, 46.28], [3.1, 5.39, 45.03], [1.04, 2.11, 45.19], [3.1, 1.89, 45.17], [1.04, 6.65, 43.71], [1.04, 3.58, 43.71], [3.1, 2.04, 42.27], [1.04, 5.11, 42.27], [3.1, 5.11, 42.27], [1.04, 3.58, 40.83], [1.04, 6.65, 40.83], [3.1, 5.11, 39.39], [1.04, 2.04, 39.39], [3.1, 2.04, 39.39], [1.04, 6.65, 37.96], [1.04, 3.58, 37.96], [3.1, 2.04, 36.52], [1.04, 5.11, 36.52], [3.1, 5.11, 36.52], [1.04, 3.58, 35.08], [1.04, 6.65, 35.08], [3.1, 5.38, 33.8], [1.04, 2.1, 33.61], [3.1, 1.94, 33.68], [1.04, 6.26, 32.56], [1.04, 3.14, 31.86], [3.1, 2.08, 30.74], [1.04, 5.21, 30.89], [3.1, 4.82, 30.88], [1.05, 6.9, 29.87], [1.05, 13.27, 48.92], [3.1, 8.43, 48.06], [1.05, 11.57, 48.04], [3.1, 11.03, 48.22], [1.04, 9.43, 46.84], [1.05, 12.43, 46.28], [3.1, 11.53, 45.03], [1.04, 8.25, 45.19], [3.1, 8.03, 45.17], [1.04, 12.79, 43.71], [1.04, 9.72, 43.71], [3.1, 8.19, 42.27], [1.04, 11.26, 42.27], [3.1, 11.26, 42.27], [1.04, 9.72, 40.83], [1.04, 12.79, 40.83], [3.1, 11.26, 39.39], [1.04, 8.19, 39.39], [3.1, 8.19, 39.39], [1.04, 12.79, 37.96], [1.04, 9.72, 37.96], [3.1, 8.19, 36.52], [1.04, 11.26, 36.52], [3.1, 11.26, 36.52], [1.04, 9.72, 35.08], [1.04, 12.79, 35.08], [3.1, 11.46, 33.77], [1.04, 8.22, 33.57], [3.1, 8.07, 33.68], [1.04, 12.4, 32.46], [1.04, 9.35, 31.86], [3.1, 8.26, 30.48], [1.05, 11.37, 30.8], [3.1, 10.99, 30.73], [1.05, 13.09, 29.75], [1.05, 0.98, 48.92], [3.1, 14.57, 48.06], [1.05, 17.72, 48.04], [3.1, 17.17, 48.22], [1.04, 15.57, 46.84], [1.05, 0.15, 46.28], [3.1, 17.68, 45.03], [1.04, 14.4, 45.19], [3.1, 14.18, 45.17], [1.04, 0.51, 43.71], [1.04, 15.87, 43.71], [3.1, 14.33, 42.27], [1.04, 17.4, 42.27], [3.1, 17.4, 42.27], [1.04, 15.87, 40.83], [1.04, 0.51, 40.83], [3.1, 17.4, 39.39], [1.04, 14.33, 39.39], [3.1, 14.33, 39.39], [1.04, 0.51, 37.96], [1.04, 15.87, 37.96], [3.1, 14.33, 36.52], [1.04, 17.4, 36.52], [3.1, 17.4, 36.52], [1.04, 15.87, 35.08], [1.04, 0.51, 35.08], [3.1, 17.75, 33.78], [1.04, 14.37, 33.66], [3.1, 14.12, 33.64], [1.04, 0.2, 32.52], [1.04, 15.41, 31.91], [3.1, 14.32, 30.87], [1.05, 17.43, 30.97], [3.1, 17.26, 31.32], [1.04, 0.64, 29.79]], "relaxed_positions_A": [[3.07, 4.13, 7.08], [1.01, 2.27, 7.39], [3.07, 4.58, 9.79], [1.01, 1.81, 10.09], [3.08, 2.87, 12.85], [1.03, 0.09, 13.18], [3.08, 2.39, 15.57], [1.03, 0.56, 15.91], [3.08, 4.04, 18.59], [1.03, 2.22, 18.93], [3.08, 4.52, 21.32], [1.03, 1.74, 21.65], [3.1, 2.88, 24.78], [1.03, 0.24, 24.48], [3.1, 2.3, 27.48], [1.04, 0.34, 27.65], [3.07, 8.73, 7.08], [1.01, 6.88, 7.39], [3.07, 9.18, 9.79], [1.01, 6.42, 10.09], [3.08, 7.48, 12.85], [1.03, 4.7, 13.18], [3.08, 7.0, 15.57], [1.03, 5.17, 15.91], [3.08, 8.65, 18.59], [1.03, 6.82, 18.93], [3.08, 9.13, 21.32], [1.03, 6.35, 21.65], [3.1, 7.45, 24.49], [1.04, 4.75, 25.01], [3.1, 7.16, 27.24], [1.04, 5.42, 27.71], [3.07, 13.34, 7.08], [1.01, 11.49, 7.39], [3.07, 13.79, 9.79], [1.01, 11.03, 10.09], [3.08, 12.08, 12.85], [1.03, 9.3, 13.18], [3.08, 11.61, 15.57], [1.03, 9.78, 15.91], [3.08, 13.26, 18.59], [1.03, 11.43, 18.93], [3.08, 13.74, 21.32], [1.03, 10.96, 21.65], [3.09, 12.39, 24.19], [1.04, 9.29, 24.83], [3.1, 11.74, 27.02], [1.04, 10.0, 27.41], [3.07, 17.95, 7.08], [1.01, 16.09, 7.39], [3.07, 18.4, 9.79], [1.01, 15.63, 10.09], [3.08, 16.69, 12.85], [1.03, 13.91, 13.18], [3.08, 16.22, 15.57], [1.03, 14.39, 15.91], [3.08, 17.87, 18.59], [1.03, 16.04, 18.93], [3.08, 18.34, 21.32], [1.03, 15.56, 21.65], [3.09, 17.0, 23.9], [1.04, 14.14, 24.52], [3.1, 15.97, 28.35], [1.04, 14.09, 27.78], [1.05, 7.13, 48.92], [3.1, 2.29, 48.06], [1.05, 5.43, 48.04], [3.1, 4.89, 48.22], [1.04, 3.29, 46.84], [1.05, 6.3, 46.28], [3.1, 5.39, 45.03], [1.04, 2.12, 45.19], [3.1, 1.89, 45.17], [1.04, 6.65, 43.71], [1.04, 3.58, 43.71], [3.1, 2.05, 42.27], [1.04, 5.12, 42.27], [3.1, 5.12, 42.27], [1.04, 3.58, 40.83], [1.04, 6.65, 40.83], [3.1, 5.12, 39.4], [1.04, 2.05, 39.4], [3.1, 2.05, 39.4], [1.04, 6.65, 37.96], [1.04, 3.58, 37.96], [3.1, 2.05, 36.52], [1.04, 5.12, 36.52], [3.1, 5.12, 36.52], [1.04, 3.58, 35.08], [1.04, 6.65, 35.08], [3.1, 5.39, 33.8], [1.04, 2.11, 33.61], [3.1, 1.96, 33.71], [1.04, 6.27, 32.56], [1.04, 3.13, 31.84], [3.1, 2.07, 30.71], [1.04, 5.22, 30.9], [3.1, 4.82, 30.89], [1.04, 6.89, 29.86], [1.05, 13.28, 48.92], [3.1, 8.43, 48.06], [1.05, 11.58, 48.04], [3.1, 11.03, 48.22], [1.04, 9.43, 46.84], [1.05, 12.44, 46.28], [3.1, 11.54, 45.03], [1.04, 8.26, 45.19], [3.1, 8.04, 45.17], [1.04, 12.8, 43.71], [1.04, 9.73, 43.71], [3.1, 8.19, 42.27], [1.04, 11.26, 42.27], [3.1, 11.26, 42.27], [1.04, 9.73, 40.83], [1.04, 12.8, 40.83], [3.1, 11.26, 39.4], [1.04, 8.19, 39.4], [3.1, 8.19, 39.4], [1.04, 12.8, 37.96], [1.04, 9.73, 37.96], [3.1, 8.19, 36.52], [1.04, 11.26, 36.52], [3.1, 11.26, 36.52], [1.04, 9.73, 35.08], [1.04, 12.8, 35.08], [3.1, 11.46, 33.76], [1.04, 8.23, 33.57], [3.1, 8.08, 33.7], [1.04, 12.41, 32.46], [1.04, 9.34, 31.85], [3.1, 8.27, 30.45], [1.04, 11.36, 30.81], [3.1, 10.99, 30.74], [1.04, 13.08, 29.76], [1.05, 0.99, 48.92], [3.1, 14.58, 48.06], [1.05, 17.72, 48.04], [3.1, 17.18, 48.22], [1.04, 15.58, 46.84], [1.05, 0.15, 46.28], [3.1, 17.68, 45.03], [1.04, 14.4, 45.19], [3.1, 14.18, 45.17], [1.04, 0.51, 43.71], [1.04, 15.87, 43.71], [3.1, 14.33, 42.27], [1.04, 17.41, 42.27], [3.1, 17.41, 42.27], [1.04, 15.87, 40.83], [1.04, 0.51, 40.83], [3.1, 17.41, 39.4], [1.04, 14.33, 39.4], [3.1, 14.33, 39.4], [1.04, 0.51, 37.96], [1.04, 15.87, 37.96], [3.1, 14.33, 36.52], [1.04, 17.41, 36.52], [3.1, 17.41, 36.52], [1.04, 15.87, 35.08], [1.04, 0.51, 35.08], [3.1, 17.76, 33.78], [1.04, 14.37, 33.66], [3.1, 14.13, 33.65], [1.04, 0.22, 32.52], [1.04, 15.4, 31.9], [3.1, 14.3, 30.88], [1.04, 17.43, 30.99], [3.1, 17.27, 31.34], [1.04, 0.62, 29.77]], "largest_force_eV_per_A": 0.069}, "notes_on_the_results": {"warnings": ["SrZrO₃'s bare levels, and so the dipole, are those of its partly filled plane, and may be far from a real surface's. So may the line-up, where the crystals hardly bond.", "The joined cell has rearranged, moving an atom of Se in SnSe by 1.3 Å, and another search could end elsewhere."]}, "run_times": ["structure search with the learned potential PET-MAD and D3 (169 atoms): 441 s on 16 vCPUs (AMD EPYC).", "r²SCAN+rVV10 potentials and edges of a bulk crystal in our DFT code, 2 runs (5 to 8 atoms): 4 to 18 s each on 16 vCPUs (AMD EPYC).", "HSE06 band edges of a bulk crystal in our DFT code, 2 runs (5 to 8 atoms): 7 to 15 s each on 16 vCPUs (AMD EPYC).", "r²SCAN+rVV10 relaxation of a slab in our DFT code, 3 runs (64 to 169 atoms): 124 to 560 s each on 16 vCPUs (Intel Xeon).", "r²SCAN+rVV10 single point of a slab in our DFT code, 3 runs (64 to 169 atoms): 121 to 504 s each on 16 vCPUs (Intel Xeon)."]}